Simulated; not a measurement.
{"property": "segregation of a dopant, solute or vacancy to a planar fault", "host": "SiC", "host_structure": "4H", "fault": "quadruple Shockley stacking fault (4,4) on (0 0 0 1)", "guest": "Ge on a site of Si, neutral", "series": ["Guests on sites of Si at the quadruple Shockley stacking fault (4,4) on (0 0 0 1) in 4H-SiC"], "definition": "A segregation energy is that of the cell with the guest at a site, less that with it at the reference, 14.2 Å from the fault's middle. A negative one means that the fault binds the guest. The fault's numbers are Zhdanov's, counted towards the Si face. The record is for this charge alone, which needn't be the stable one. The perfect crystal has two unlike sites, and the reference is the lower, which is hexagonal. Far from the fault the cubic one lies 0.034 eV higher in r²SCAN, and that much of such a site's energy isn't the fault's doing.", "method": "r²SCAN in VASP 6.6.1, with plane waves and PAW, in a fixed periodic cell of 288 sites, in which the faults lie 30 Å apart and the guest 10.7 Å from its images. The learned potential PET-MAD, which knows no charge, relaxed 24 starts, with the guest or its neighbours pushed off each site. r²SCAN relaxed every atom, from each ideal site, shaken and without symmetry. It took the PAW files C, Si and Ge_d, and our own optimiser moved the atoms. Any Bader charges are critic2's, on VASP's grid, and any moments are within the PAW spheres. The plane waves had a cutoff of 500 eV, with Gaussian smearing of 0.01 eV, and energies are taken to zero width. The k-mesh was 2×2×1, shifted off Γ. Each final structure was run with and without spin, unless it had closed shells and a gap of over 0.4 eV, and the lower state kept. HSE06 and PBEsol repeated the main sites as single points on r²SCAN's structures, at 500 and 500 eV. The structures were scaled by 1.001 for PBEsol, which brings the pure host to that functional's own volume. HSE06 began from r²SCAN's spin, at the one k-point (¼, ¼, ¼) and with a coarser grid for the orbitals, and its energies add r²SCAN's change from those to its own mesh and grid. There is no spin–orbit coupling, and no vibration or temperature. Neighbours are listed out to 2.30 Å, or to 1.22 times the nearest one's distance if that is more. The clean fault's and the perfect crystal's values are from smaller cells, with their own meshes and cutoffs.", "known_errors": "No segregation energy has been checked against a measurement. Wider or longer cells moved ten guests' energies by 0.003 eV (3%) on average, and at most by 0.019. A search with about three times the starts, and harder shakes, changed one of 32 cases drawn at random by over 0.01 eV: an interstitial H, by 0.08. None of those guests had a lone pair. Any checks and tests that are quoted were made in another program, our DFT code, on like cells. On 33 cases in semiconductors, the two programs' segregation energies differed on average by 0.005 eV (2%) in r²SCAN and 0.004 (2%) in HSE06, and at most by 0.04 of 1.5 eV.", "segregation_energy_on_the_site_nearest_the_fault's_middle_eV": {"r2SCAN": -0.001, "HSE06": 0.0, "PBEsol": -0.001}, "agreement": "Every method is within 0.01 of zero.", "sites": [{"height_ang": -0.95, "segregation_energy_eV": {"r2SCAN": -0.001, "HSE06": 0.0, "PBEsol": -0.001}, "r2SCAN": {"without_the_guest": {"stacking": "hexagonal", "neighbours_ang": "3 C at 1.885, 1 C at 1.893"}, "neighbours_ang": "3 C at 1.955, 1 C at 1.962", "move_off_the_site_ang": 0.0, "bader_charge_e": 1.5, "gap_on_a_mesh_that_misses_the_band_edges_eV": 2.51}}, {"height_ang": 1.57, "segregation_energy_eV": {"r2SCAN": 0.031, "HSE06": 0.03, "PBEsol": 0.03}, "r2SCAN": {"without_the_guest": {"stacking": "cubic", "neighbours_ang": "4 C at 1.884"}, "neighbours_ang": "4 C at 1.953", "move_off_the_site_ang": 0.01, "bader_charge_e": 1.5, "gap_on_a_mesh_that_misses_the_band_edges_eV": 2.52}}, {"height_ang": -3.46, "segregation_energy_eV": {"r2SCAN": 0.021}, "r2SCAN": {"without_the_guest": {"stacking": "cubic", "neighbours_ang": "4 C at 1.884"}, "neighbours_ang": "3 C at 1.953, 1 C at 1.958", "move_off_the_site_ang": 0.0, "bader_charge_e": 1.5, "gap_on_a_mesh_that_misses_the_band_edges_eV": 2.51}}, {"height_ang": 4.09, "segregation_energy_eV": {"r2SCAN": 0.018}, "r2SCAN": {"without_the_guest": {"stacking": "cubic", "neighbours_ang": "3 C at 1.883, 1 C at 1.888"}, "neighbours_ang": "3 C at 1.953, 1 C at 1.958", "move_off_the_site_ang": 0.0, "bader_charge_e": 1.5, "gap_on_a_mesh_that_misses_the_band_edges_eV": 2.53}}, {"height_ang": -13.53, "segregation_energy_eV": {"r2SCAN": 0.034}, "r2SCAN": {"without_the_guest": {"stacking": "cubic", "neighbours_ang": "4 C at 1.884"}, "neighbours_ang": "4 C at 1.952", "move_off_the_site_ang": 0.01, "bader_charge_e": 1.5, "gap_on_a_mesh_that_misses_the_band_edges_eV": 2.51}}, {"height_ang": 14.15, "role": "the reference", "stands_at_eV": 0.0, "r2SCAN": {"without_the_guest": {"stacking": "hexagonal", "neighbours_ang": "3 C at 1.885, 1 C at 1.892"}, "neighbours_ang": "3 C at 1.955, 1 C at 1.962", "move_off_the_site_ang": 0.0, "bader_charge_e": 1.5, "gap_on_a_mesh_that_misses_the_band_edges_eV": 2.51}}], "relaxation_volume_at_the_reference_from_the_cell's_pressure_r2SCAN_ang3": 3.0, "clean_fault_r2SCAN": {"energy_mJ_per_m2": -4.2, "expansion_along_the_normal_ang": -0.015, "volume_for_each_site_ang3": 10.31}, "perfect_crystal_r2SCAN": {"space_group": "P6_3mc (186)", "unstrained_cell_to_which_the_indices_refer": {"a_ang": 3.076, "b_ang": 3.076, "c_ang": 10.071, "alpha": 90.0, "beta": 90.0, "gamma": 120.0}, "bulk_modulus_at_fixed_shape_and_sites_GPa": 228, "unstrained_gap_on_its_own_denser_mesh_eV": 2.61}, "structures_r2SCAN": {"about": "The atoms are those nearest the guest, in Å from it, with z along the fault's normal.", "cell_ang": [[9.228, -5.328, 0.0], [0.0, 10.655, 0.0], [0.0, 0.0, 30.199]], "at_a_height_of_-0.95_ang": ["Ge 0.000 0.000 0.000", "C -1.594 -0.920 -0.657", "C 0.000 1.841 -0.657", "C 1.595 -0.920 -0.657", "C 0.000 0.000 1.962", "Si -1.549 -2.674 -0.003", "Si 1.549 -2.674 -0.003", "Si -3.090 -0.004 -0.003", "Si -1.541 2.679 -0.003", "Si 1.542 2.679 -0.003", "Si 3.091 -0.004 -0.003", "Si -1.544 -0.891 2.533", "Si 0.001 1.784 2.533", "Si 1.545 -0.891 2.533", "Si -1.547 -0.893 -2.532", "Si 0.000 1.787 -2.532", "Si 1.547 -0.893 -2.532"], "at_the_reference": ["Ge 0.000 0.000 0.000", "C -1.594 -0.921 -0.658", "C 1.594 -0.921 -0.658", "C 0.000 1.841 -0.658", "C 0.000 0.000 1.962", "Si 3.090 -0.004 -0.003", "Si 1.548 -2.674 -0.003", "Si -3.090 -0.004 -0.003", "Si -1.542 2.678 -0.003", "Si 1.542 2.679 -0.003", "Si -1.549 -2.674 -0.003", "Si 1.544 -0.892 2.533", "Si -1.545 -0.892 2.532", "Si 0.000 1.783 2.533", "Si -1.547 -0.894 -2.532", "Si 1.547 -0.894 -2.532", "Si 0.000 1.787 -2.532"]}, "run_times": ["r²SCAN relaxation of the perfect crystal, in VASP (8 atoms): 614 s on 16 vCPUs (AMD EPYC).", "r²SCAN relaxation of a fault, with single points of it and of the perfect crystal, in VASP (24 atoms): 314 s on 32 vCPUs (AMD EPYC).", "a search of a guest's sites and forms on the learned potential PET-MAD (288 atoms): 196 s on 16 vCPUs (AMD EPYC).", "r²SCAN runs of the wide cell without a guest, in VASP, 2 runs (288 atoms): 1,398 to 7,071 s each on 32 vCPUs (AMD EPYC).", "r²SCAN relaxation and single point of a guest at one site, in VASP, 6 runs (288 atoms): 2,394 to 5,703 s each on 32 vCPUs (AMD EPYC, Intel Xeon).", "HSE06 single points on r²SCAN's structures, in VASP, 3 runs (288 atoms): 2,091 to 4,725 s each on 32 vCPUs (AMD EPYC, Intel Xeon).", "PBEsol search for the perfect crystal's volume, in VASP (8 atoms): 41 s on 16 vCPUs (AMD EPYC).", "PBEsol single points on r²SCAN's structures, in VASP, 3 runs (288 atoms): 355 to 398 s each on 32 vCPUs (AMD EPYC, Intel Xeon)."]}